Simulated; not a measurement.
{"formula": "FrCl4F", "space_group": "C2/m", "property": "orbital make-up of the electronic states", "method": {"name": "r²SCAN+rVV10, with Löwdin's projections of the states", "program": "our DFT code", "known_error": "In our tests on 61 crystals, our DFT code and VASP agreed within 0.05 eV on a centre and 1 point on a share nine times in ten, but another choice of orbitals often changes a share by 10 to 60% of itself, and typically moves a centre by 0.1 eV, or by 0.3 for an early metal's d and 0.7 for a metal's p."}, "notes": ["Our DFT code projects the states on free atoms' orbitals, made orthogonal by Löwdin's method, and our own script averages over energy, so counts and shares are approximate.", "A shell's centre is the mean energy of the middle 80% of its filled states, over all its element's atoms, and its marks are the means around their 10% and 90% points. Its count includes its share of the bonds, so a formally empty shell has one too.", "What a shell has below the lowest energy that is counted, as in the 2s bands of N, O and F, is left out, so its count can be short.", "Energies are from the valence-band top, and states are counted down to −12 eV. A shell may have gaps between its marks, so its centre is a mean and needn't be a level. Weight in a distant band can pull a mark far out, and the centre too.", "The shares of the highest filled and the lowest empty state are means over any states that are degenerate with them. Those within 0.3 eV can differ, since a flatter band nearby can outweigh that state.", "The rest of the states lies in shells that aren't named, such as most elements' outer s, or in no orbital, as between the atoms. Most metals' empty p shells aren't projected on, so their neighbours' counts and shares take in part of that weight.", "The values leave out spin–orbit coupling.", "The remaining notes are on the crystal's structure and ground state.", "Nearly all the compounds of Fr from which the hull is built are copies of like elements' compounds, so a missing competing phase is likelier than usual.", "The gap of a halide in r²SCAN+rVV10 is typically 25 to 35% too narrow, by our tests."], "values": {"filled_shells": {"Cl 3p": {"electrons_per_atom": 4.9, "centre_eV": -2.04, "lower_mark_eV": -5.0, "upper_mark_eV": -0.2}, "F 2p": {"electrons_per_atom": 5.6, "centre_eV": -1.49, "lower_mark_eV": -3.9, "upper_mark_eV": -0.5}}, "shares_within_0.3_eV_of_the_valence_band_top_percent": {"Cl 3p": 86, "F 2p": 13, "the rest": 1}, "shares_within_0.3_eV_of_the_conduction_band_bottom_percent": {"Cl 3p": 89, "F 2p": 1, "the rest": 10}, "shares_of_the_highest_filled_state_percent": {"Cl 3p": 87, "F 2p": 13}, "shares_of_the_lowest_empty_state_percent": {"Cl 3p": 87, "the rest": 13}}, "structure": {"cell": {"a": 9.654, "b": 5.943, "c": 6.968, "beta": 96.02}, "sites": [["Fr", "2a", 0, 0, 0], ["Cl", "4i", 0.1577, 0, 0.5556], ["Cl", "4i", 0.3253, 0, 0.7676], ["F", "2b", 0, 0.5, 0]], "relaxed_in": "r²SCAN+rVV10", "starting_structure": "a guess, made by putting other elements into another crystal's structure, with its cell estimated from like compounds, by learned potentials and a fit to DFT's volumes"}, "ground_state": {"method": "r²SCAN+rVV10", "program": "our DFT code", "energy_above_hull_meV_per_atom": 73, "magnetic_order": "none"}, "notes_on_the_results": {"notes": ["The remaining notes are on the crystal's structure and ground state.", "The crystal's relaxation began in space group C2/c with 12 atoms in the primitive cell, and ended within 0.03 Å of the higher symmetry of space group C2/m."]}, "run_times": {"this_property": ["Our DFT code, r²SCAN+rVV10 single point with density of states (6 atoms, 100 k-points, 968-point k-mesh for the density of states): 17 s on 16 vCPUs (Intel Xeon)."]}}